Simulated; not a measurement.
{"title": "Ordered monolayers of R–SO₃H (R = 1H,1H,2H,2H-perfluorodecyl) on bare Cu₂O(111)", "method": "Plane-wave PAW DFT in VASP 6.6.1, at 0 K with no vibrations. rev-vdW-DF2 relaxed the structures, and r²SCAN+rVV10, optB88-vdW and BEEF-vdW are single points on those. The three vdW-DFs use VASP's recommended PAW datasets at 500 eV, and r²SCAN+rVV10 harder ones at 600 eV. The single points have real-space projectors, a dipole correction and on a metal a finer mesh of k-points than the relaxations. Smearing is Gaussian, of 0.15 eV on a metal and otherwise 0.03, and energies are extrapolated to none. At each density, rigid molecules with extended chains were packed from random starts, the learned potential PET-MAD-S with D3 relaxed and varied the best of those, and DFT relaxed the lowest few. The free molecule is the lowest of up to four conformers, with its chain extended. A second search on the potential began from the lowest arrangements of the heads and their protons that it had found with ethyl tails.", "known_errors": "This kind of calculation missed our marks against measured monolayers, each of which was compared at its measured density, or else at the one with the lowest energy per molecule. For 33 layers the change of work function was off by 0.5 to 0.6 eV (69 to 87%, by the functional), mostly too negative, which is about as poor as guessing one value. Only 8 of those were measured from a clean face, and there rev-vdW-DF2 was off by 0.4 eV (56%). The tilts of 22 were off by 23° (109%), mostly too large. The thicknesses of 13 were off by 18%, and the densities of 18 by 19%, both mostly too small. The energies are unchecked. A second, harder search of 55 random layers found a packing over 0.1 eV lower for 3 of them, by up to 0.3 eV (16%). It moved their changes of work function, which depend strongly on the packing, by about 0.14 eV (12%) on average, and by up to 1.6 eV. Finer k-points moved 16 layers' energies by at most 0.02 eV (0.3% on average). The layer is a perfect crystal with at most three molecules in its cell, on a flat face. So small a cell can space the heads unevenly, which overstates a layer's crowding. A real layer has disordered chains, domains and pinholes, and may rebuild the face, as thiolates do on Cu, Ag and Au by binding adatoms. The search started from the stated form of the head, with acidic protons free to move, so another form may be lower. No barrier to forming the layer, or to its falling apart, was calculated. The energies leave out the entropy that a gas loses on binding, and any solvent, so they don't by themselves say which density forms. ", "face": {"name": "bare Cu₂O(111)", "made": "The slab was cut from the bulk crystal, with 4 trilayers, of which the lowest 2 are held. Its back is bare and relaxed. It keeps the lattice constants of r²SCAN+rVV10, and was relaxed again in each layer's own cell.", "reference": "In some cells the clean face takes another form, which in rev-vdW-DF2 lowers its energy by 0.13 eV per nm², and changes its work function by -0.13 eV. The energies and changes of work function all count from that form, whose gain per area and vacuum level are from runs in one such cell.", "caveat": "This is the stoichiometric face, whose singly bonded Cu have sunk sideways, 1.6 Å from their sites, and move easily. A face without them may be more stable, and wasn't tried."}, "molecule": {"formula": "C₁₀H₅F₁₇O₃S", "smiles": "OS(=O)(=O)CCC(F)(F)C(F)(F)C(F)(F)C(F)(F)C(F)(F)C(F)(F)C(F)(F)C(F)(F)F", "R": "1H,1H,2H,2H-perfluorodecyl"}, "equation": "R–SO₃H → RSO₃* + H*", "notation": "* marks what is on the face, and a negative energy is downhill from the clean face and the gas. The H* is on one of the face's anions. A tilt is from the face's normal, and the thickness runs from the clean face's highest atom to each molecule's highest, both other than H, and is averaged over the cell's molecules. The change of work function is that of the vacuum level over the face, against that under the slab. It leaves out band bending.", "layers": [{"molecules_per_nm²": 3.23, "area_per_molecule_Å²": 31.0, "molecules_in_the_cell": 1, "k_points": "3×3", "energy_of_the_equation_per_molecule_eV": {"rev-vdW-DF2": -2.82, "r²SCAN+rVV10": -3.22, "optB88-vdW": -3.49, "BEEF-vdW": -2.88}, "energy_per_area_in_rev-vdW-DF2_eV_per_nm²": -9.1, "change_of_work_function_eV": {"rev-vdW-DF2": 0.54, "r²SCAN+rVV10": 0.54, "optB88-vdW": 0.55, "BEEF-vdW": 0.71}, "tilt_of_each_tail_degrees": [39], "thickness_Å": 13.5, "gauche_bonds_within_the_cell's_tails": 0, "each_molecule's_bonds_to_the_face_Å": ["O–Cu 1.87"], "packings_relaxed_with_the_potential": 236, "DFT's_other_packings_above_it_eV_per_molecule": [0.12, 0.19], "notes_on_the_results": {"doubts": ["One of the face's Cu has moved by 1.5 Å under the layer, and the values include that change of the face."]}}, {"molecules_per_nm²": 2.15, "area_per_molecule_Å²": 46.5, "molecules_in_the_cell": 2, "k_points": "1×3", "energy_of_the_equation_per_molecule_eV": {"rev-vdW-DF2": -2.64, "r²SCAN+rVV10": -3.05, "optB88-vdW": -3.22, "BEEF-vdW": -2.55}, "energy_per_area_in_rev-vdW-DF2_eV_per_nm²": -5.7, "change_of_work_function_eV": {"rev-vdW-DF2": 0.0, "r²SCAN+rVV10": 0.0, "optB88-vdW": 0.0, "BEEF-vdW": 0.12}, "tilt_of_each_tail_degrees": [63, 55], "thickness_Å": 10.2, "gauche_bonds_within_the_cell's_tails": 1, "each_molecule's_bonds_to_the_face_Å": ["O–Cu 1.87", "O–Cu 1.87"], "packings_relaxed_with_the_potential": 476, "DFT's_other_packings_above_it_eV_per_molecule": [0.07, 0.18, 0.37], "notes_on_the_results": {"doubts": ["One of the face's Cu has moved by 1.0 Å under the layer, and the values include that change of the face."]}}, {"molecules_per_nm²": 1.61, "area_per_molecule_Å²": 62.0, "molecules_in_the_cell": 1, "k_points": "2×3", "energy_of_the_equation_per_molecule_eV": {"rev-vdW-DF2": -2.57, "r²SCAN+rVV10": -2.93, "optB88-vdW": -3.09, "BEEF-vdW": -2.53}, "energy_per_area_in_rev-vdW-DF2_eV_per_nm²": -4.2, "change_of_work_function_eV": {"rev-vdW-DF2": 0.27, "r²SCAN+rVV10": 0.27, "optB88-vdW": 0.27, "BEEF-vdW": 0.37}, "tilt_of_each_tail_degrees": [68], "thickness_Å": 8.8, "gauche_bonds_within_the_cell's_tails": 0, "each_molecule's_bonds_to_the_face_Å": ["O–Cu 1.86"], "packings_relaxed_with_the_potential": 240, "DFT's_other_packings_above_it_eV_per_molecule": [0.0, 0.01], "notes_on_the_results": {"doubts": ["One of the face's Cu has moved by 1.0 Å under the layer, and the values include that change of the face."]}}], "between_the_densities": {"molecules_per_nm²_with_the_lowest_energy_per_molecule": {"rev-vdW-DF2": 3.23, "r²SCAN+rVV10": 3.23, "optB88-vdW": 3.23, "BEEF-vdW": 3.23}, "one_density_is_within_0.05_eV_of_the_lowest_in_every_method": true, "energy_of_each_added_molecule_eV": {"from 1.61 to 2.15 per nm²": {"rev-vdW-DF2": -2.9, "r²SCAN+rVV10": -3.4, "optB88-vdW": -3.6, "BEEF-vdW": -2.6}, "from 2.15 to 3.23 per nm²": {"rev-vdW-DF2": -3.2, "r²SCAN+rVV10": -3.6, "optB88-vdW": -4.0, "BEEF-vdW": -3.6}}, "note": "An added molecule's energy is a small difference between two layers, which magnifies their errors several times."}, "structure_of_one_layer": {"molecules_per_nm²": 3.23, "cell_Å": [[2.991, -5.181, 0.0], [2.991, 5.181, 0.0], [0.0, 0.0, 42.0]], "atoms_Å": ["O 3.50 1.74 1.00 held", "Cu 0.98 -0.50 2.22 held", "Cu 2.12 2.66 1.72 held", "Cu 1.95 -2.58 1.63 held", "Cu 3.38 0.08 1.69 held", "O 3.50 -1.71 2.11 held", "O 2.84 -4.79 3.47 held", "Cu 3.04 -1.50 3.91 held", "Cu 4.33 1.22 4.16 held", "Cu 1.33 1.23 4.21 held", "Cu 2.77 3.87 4.25 held", "O 2.84 2.11 4.84 held", "O 2.77 -1.34 5.79", "Cu 2.82 2.09 6.67", "Cu 1.29 -0.48 6.54", "Cu 4.26 -0.49 6.55", "Cu 2.78 -3.05 6.57", "O 5.77 0.38 7.24", "O 2.78 2.12 8.50", "Cu 2.75 5.61 9.09", "Cu 4.23 -2.14 8.95", "Cu 4.30 3.01 9.01", "Cu 2.76 0.41 9.20", "O 2.77 -1.35 9.85", "O 7.93 1.31 11.46", "S 6.53 1.25 11.89", "O 5.67 0.40 10.96", "O 5.91 2.56 12.15", "C 6.48 0.31 13.40", "C 5.05 0.08 13.91", "C 5.11 -0.82 15.12", "F 5.57 -2.08 14.75", "F 6.02 -0.32 16.04", "C 3.74 -1.01 15.85", "F 3.22 0.23 16.08", "F 2.91 -1.68 14.99", "C 3.81 -1.80 17.21", "F 4.35 -3.03 16.96", "F 4.62 -1.11 18.06", "C 2.42 -2.00 17.93", "F 1.60 -2.71 17.09", "F 1.88 -0.78 18.16", "C 2.52 -2.77 19.30", "F 3.35 -2.08 20.13", "F 3.04 -4.01 19.06", "C 1.14 -2.95 20.04", "F 0.61 -1.72 20.28", "F 0.29 -3.65 19.22", "C 1.23 -3.72 21.40", "F 2.07 -3.05 22.24", "F 1.72 -4.97 21.18", "C -0.14 -3.88 22.15", "F -0.65 -2.68 22.49", "F -1.03 -4.55 21.40", "F 0.09 -4.59 23.28", "H 6.99 -0.63 13.17", "H 7.08 0.89 14.12", "H 4.58 1.04 14.19", "H 4.43 -0.40 13.14", "H 2.81 -1.62 10.82"]}, "run_times": ["rev-vdW-DF2 relaxation of a molecule in VASP, with the learned potential PET-MAD-S choosing the steps, 3 runs (36 atoms): 554 to 1,291 s each on 32 vCPUs (AMD EPYC).", "single points of a molecule in VASP, in rev-vdW-DF2, optB88-vdW, BEEF-vdW (36 atoms): 1,272 s on 32 vCPUs (AMD EPYC).", "single points of a molecule in VASP, in r²SCAN+rVV10 (36 atoms): 409 s on 32 vCPUs (Intel Xeon).", "search over packings with the learned potential PET-MAD-S and D3, 14 runs (36 to 84 atoms): 178 to 876 s each on 16 vCPUs (AMD EPYC, Intel Xeon).", "rev-vdW-DF2 relaxation in VASP, with the learned potential PET-MAD-S choosing the steps, 13 runs (60 to 144 atoms): 647 to 8,590 s each on 32 vCPUs (AMD EPYC, Intel Xeon).", "rev-vdW-DF2 relaxation in VASP, with the learned potential PET-MAD-S choosing the steps, 4 runs (24 to 48 atoms): 1,128 to 4,102 s each on 16 vCPUs (AMD EPYC).", "single points in VASP, in rev-vdW-DF2, optB88-vdW, BEEF-vdW, 4 runs (60 to 144 atoms): 399 to 4,803 s each on 32 vCPUs (AMD EPYC, Intel Xeon).", "single points in VASP, in r²SCAN+rVV10, 6 runs (24 to 144 atoms): 332 to 2,233 s each on 32 vCPUs (AMD EPYC, Intel Xeon).", "single points in VASP, in rev-vdW-DF2, with spin, 3 runs (60 to 144 atoms): 515 to 1,549 s each on 32 vCPUs (AMD EPYC).", "single points in VASP, in rev-vdW-DF2, optB88-vdW, BEEF-vdW, 2 runs (24 to 48 atoms): 1,032 to 1,352 s each on 16 vCPUs (AMD EPYC, Intel Xeon).", "search over packings with the learned potential PET-MAD-S and D3, 7 runs (96 to 144 atoms): 876 to 2,454 s each on 32 vCPUs (AMD EPYC, Intel Xeon)."]}